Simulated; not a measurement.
{"property": "nucleation of a metal on a surface: a small cluster, flat against heaped", "metal": "Fe", "atoms": 4, "substrate": "bare AlN(10-10)", "series": ["Fe clusters on bare AlN(10-10), by the number of atoms", "Clusters of 4 atoms on bare AlN(10-10), by the metal", "Clusters of 4 Fe atoms, by the substrate"], "slab": "The slab was cut from the bulk crystal, with 4 bilayers and a bare, relaxed back. The lowest 2 are held. Its cell has 96 atoms.", "method": "Plane-wave PAW DFT, with a dipole correction, a 2×2 k-mesh and 0.03 eV of Gaussian smearing, from which the energies are extrapolated to none. r²SCAN+rVV10 (cutoff 510 eV) chose the structures. PBEsol (510 eV) and rev-vdW-DF2 (510 eV) relaxed those again wherever they give a value, with no wider search. All are on r²SCAN+rVV10's lattice. HSE06+D3(BJ) (510 eV) gives single points on r²SCAN+rVV10's structures. In the DFT code each final energy had a search for lower electronic states with collinear spins, which doesn't try every magnetic order. There is no spin–orbit, zero-point or thermal term, and no vibrations were calculated. The free atom is in each method's lowest state, which needn't be the real atom's.", "search": "The learned potentials PET-MAD-S v1.6.0 and PET-OMat-S v1.0.0 (with D3) and a third one relaxed 450 random, grown and altered starts, and any that split or came within 4.3 Å of its periodic image was dropped. r²SCAN+rVV10 at 450 eV on a 1×1 k-mesh shifted off Γ began to relax 19 of their low structures, and went on with 8, of which 4 had the full settings. A potential also chose some of the relaxations' steps, but every structure here ends on DFT's own forces (at most 0.06 eV/Å, or 0.08 in the other relaxed methods). In PBEsol and rev-vdW-DF2 the lone adatom is a lower one, at another site or spin than the one that is printed, from a separate search for its diffusion in the same cell. The clusters had no such search, so that is left out of the agreement on the binding's sign.", "definitions": "A cluster is heaped if an atom sits on top of others, or stands over 1.2 Å above one and clearly further from the slab, so an upright one counts. Any other is called flat, and can be tilted, puckered or even three-dimensional. Either may be a saddle. One under which a bond of the slab has parted counts apart, as reacted. Reactions, alloying and defects weren't searched for. But for their difference, the energies are of the lower of flat and heaped, and a positive binding is a gain.", "known_errors": "This method missed our own marks against measurements. In r²SCAN+rVV10, dimers' binding on metals had a median error of 47% (0.09 eV; always guessing the measured median gives 34%), too strong in 6 of 14, with the right sign in 10 of 11 changes over 0.1 eV. Lone atoms' binding, nearly all on metals, had a median error of 26% (0.53 eV; always guessing the measured median gives 15%), too strong in 21 of 26, with the right sign in 48 of 62 changes over 0.1 eV. Whether the flat cluster of six is the lower gave the observed wetting in 50 of 59 pairs, and wrongly said 'wets' in 9 and 'does not wet' in 0, while guessing that metals alone are wetted gets 50. No nitride, silica or passivated face was among these. A search of twice the effort from another seed, on 25 random pairs of this sort, ended over 0.1 eV lower for 8 of 129 structures and as much higher for 1 (by at most 1.2 eV, or 11% of that one's binding against free atoms). It found 6 forms that the first hadn't, and missed 3. With a denser mesh (and a metal one layer thicker) or a wider sheet, the binding per atom of 12 clusters of four against free atoms moved by at most 0.09 eV (2%). Heaped less flat moved by at most 0.11 eV (10% of its mean size), but for one case whose new search missed the lowest heap, by 2.0 eV.", "doubts": ["Some of these results are doubtful; see the notes after them."], "note": "Its flat form's atoms differ in height by 0.9 Å, so that form isn't a level layer.", "energies_eV": {"heaped less flat, for the whole cluster (positive if flat is lower)": {"r²SCAN+rVV10": 0.58, "PBEsol": 0.28, "rev-vdW-DF2": 0.13, "HSE06+D3(BJ)": 1.26}, "binding per atom, against lone adatoms": {"r²SCAN+rVV10": 0.69, "PBEsol": 1.06, "rev-vdW-DF2": 0.98, "HSE06+D3(BJ)": 0.28}, "binding of the last atom, against a lone adatom": {"r²SCAN+rVV10": 1.1, "PBEsol": 1.67, "rev-vdW-DF2": 1.44}, "energy per atom over the bulk metal": {"r²SCAN+rVV10": 1.47, "PBEsol": 1.64, "rev-vdW-DF2": 1.51}, "binding per atom, against free atoms": {"r²SCAN+rVV10": 3.41, "PBEsol": 4.01, "rev-vdW-DF2": 3.52, "HSE06+D3(BJ)": 2.74}, "binding against two clusters, of 2 and 2 atoms": {"r²SCAN+rVV10": 1.24, "PBEsol": 1.18, "rev-vdW-DF2": 0.9, "HSE06+D3(BJ)": 1.31}}, "agreement_on_the_sign": {"heaped less flat, for the whole cluster (positive if flat is lower)": "all 4 methods agree", "binding per atom, against lone adatoms": "all 2 methods agree"}, "structures_in_r²SCAN+rVV10": {"surface_cell_ang": [[10.56, 0.0], [-4.69, 8.77]], "flat": {"shape": "three-dimensional", "raised_atoms": 0, "distances_between_neighbours_ang": [2.26, 2.41, 2.43, 2.45], "each_atom's_nearest_in_the_slab_ang": ["N 1.87", "N 2.05, N 2.05", "N 1.87", "Al 2.80, Al 2.81"], "heights_over_the_clean_slab's_highest_atom_but_H_ang": [1.69, 1.44, 1.7, 2.31], "largest_move_of_a_slab_atom_but_H_ang": 0.29, "bader_charge_e": 0.61, "atoms'_Hirshfeld_moments_muB": [3.2, 3.3, 3.2, 3.3], "moment_of_the_cell_muB": 12.0, "highest_filled_and_lowest_empty_level_on_the_mesh_from_the_vacuum_eV": [-3.94, -3.34], "binding_within_the_cluster_lifted_off_and_frozen_eV": 5.56, "binding_of_that_frozen_cluster_to_the_slab_eV": 8.09, "distance_to_its_periodic_image_ang": 5.7, "atoms_from_its_middle_ang": ["Fe -0.27 -1.92 -0.09", "Fe -1.27 2.41 -0.35", "Fe 1.75 -0.91 -0.09", "Fe -0.21 0.43 0.52"], "nearest_slab_atoms_ang": ["N -0.50 -2.36 -1.89", "N 2.25 -0.90 -1.89", "N -0.16 3.42 -1.74", "N -2.74 2.04 -1.74", "Al 0.74 1.76 -1.75", "Al -1.86 0.37 -1.75", "Al -1.75 3.30 -2.70", "Al 3.11 -2.55 -1.75", "Al 0.40 -3.98 -1.75", "Al 0.59 -1.09 -2.72", "N -0.28 0.54 -2.75", "Al -2.19 -2.59 -2.60", "Al 3.39 0.39 -2.59"]}, "heaped": {"shape": "three-dimensional", "raised_atoms": 1, "distances_between_neighbours_ang": [2.31, 2.31, 2.32, 2.33, 2.34, 2.39], "each_atom's_nearest_in_the_slab_ang": ["N 1.94", "N 1.94", "N 4.04", "Al 2.77, Al 2.78"], "heights_over_the_clean_slab's_highest_atom_but_H_ang": [1.64, 1.64, 3.66, 2.37], "largest_move_of_a_slab_atom_but_H_ang": 0.27, "bader_charge_e": -0.02, "atoms'_Hirshfeld_moments_muB": [2.8, 2.8, 3.5, 3.0], "moment_of_the_cell_muB": 12.0, "highest_filled_and_lowest_empty_level_on_the_mesh_from_the_vacuum_eV": [-3.94, -3.19], "binding_within_the_cluster_lifted_off_and_frozen_eV": 7.64, "binding_of_that_frozen_cluster_to_the_slab_eV": 5.43, "distance_to_its_periodic_image_ang": 8.0, "atoms_from_its_middle_ang": ["Fe -0.82 -0.92 -0.69", "Fe 1.22 0.17 -0.69", "Fe 0.27 -0.51 1.33", "Fe -0.67 1.27 0.04"], "nearest_slab_atoms_ang": ["N -0.69 -2.00 -2.30", "N 2.05 -0.53 -2.30", "Al 0.49 2.23 -2.29", "Al -2.12 0.83 -2.29", "Al 0.37 -0.69 -3.19", "Al -2.39 -2.19 -3.11", "Al 3.15 0.77 -3.11", "N -0.51 0.95 -3.28", "Al 0.15 -3.58 -2.52", "Al 2.90 -2.11 -2.52"]}}, "states_in_HSE06+D3(BJ)": {"flat": {"moment_of_the_cell_muB": 12.0, "highest_filled_and_lowest_empty_level_on_the_mesh_from_the_vacuum_eV": [-3.96, -2.87]}, "heaped": {"moment_of_the_cell_muB": 12.0, "highest_filled_and_lowest_empty_level_on_the_mesh_from_the_vacuum_eV": [-4.21, -2.93]}, "clean slab": {"band_edges_from_the_vacuum_on_a_2x2_mesh_through_Gamma_eV": [-6.3, -2.43]}, "D3's_part_of_heaped_less_flat_which_can_jump_with_coordination_eV": 0.38}, "lone_adatom": {"binding_against_the_free_atom_eV": {"r²SCAN+rVV10": 2.73, "PBEsol": 2.96, "rev-vdW-DF2": 2.54, "HSE06+D3(BJ)": 2.46}, "in_r²SCAN+rVV10": {"each_atom's_nearest_in_the_slab_ang": ["N 1.95"], "heights_over_the_clean_slab's_highest_atom_but_H_ang": [1.66], "largest_move_of_a_slab_atom_but_H_ang": 0.26, "bader_charge_e": 0.02, "atoms'_Hirshfeld_moments_muB": [3.8], "moment_of_the_cell_muB": 4.0, "highest_filled_and_lowest_empty_level_on_the_mesh_from_the_vacuum_eV": [-4.48, -2.86]}}, "free_atom's_unpaired_electrons": {"r²SCAN+rVV10": 4.0, "PBEsol": 4.0, "rev-vdW-DF2": 4.0, "HSE06+D3(BJ)": 4.0}, "bulk_metal_cohesive_energy_eV": {"r²SCAN+rVV10": 4.88, "PBEsol": 5.66, "rev-vdW-DF2": 5.03}, "clean_slab_in_r²SCAN+rVV10": {"band_edges_from_the_vacuum_on_a_2x2_mesh_through_Gamma_eV": [-5.83, -2.68]}, "other_runs": "Those of the lone adatom, the clean slab and the other references are in this pair's record of two atoms, and each smaller cluster's in its own.", "notes_on_the_results": {"doubts": ["The program questioned the state or energy of the flat cluster in HSE06+D3(BJ) (dispersion_reference_change) and the heaped cluster in HSE06+D3(BJ) (dispersion_reference_change)."]}, "run_times": ["relaxations with a learned potential, and not DFT, 5 runs (100 atoms): 2 to 16 s each on one shared H100.", "search for a cluster's structures on the learned potential PET-MAD-S v1.6.0 (100 atoms): 559 s on 8 vCPUs (AMD EPYC).", "search for a cluster's structures on the learned potential PET-OMat-S v1.0.0 (100 atoms): 506 s on 8 vCPUs (AMD EPYC).", "r²SCAN+rVV10 points of a first look at a cluster, in the DFT code, 7 runs (100 atoms): 10 to 16 s each on one H100.", "r²SCAN+rVV10 points of a first look at a cluster (first steps chosen on PET-MAD-S v1.6.0, corrected to them), in the DFT code, 6 runs (100 atoms): 19 to 20 s each on one H100.", "r²SCAN+rVV10 points of a first look at a cluster (first steps chosen on PET-OMat-S v1.0.0, corrected to them), in the DFT code, 6 runs (100 atoms): 17 to 23 s each on one H100.", "r²SCAN+rVV10 points that relax a cluster (first steps chosen on PET-OMat-S v1.0.0, corrected to them), in the DFT code, 3 runs (100 atoms): 30 to 52 s each on one H100.", "r²SCAN+rVV10 points that relax a cluster, in the DFT code, 4 runs (100 atoms): 11 to 13 s each on one H100.", "r²SCAN+rVV10 points that relax a cluster (first steps chosen on PET-MAD-S v1.6.0, corrected to them), in the DFT code (100 atoms): 27 s on one H100.", "r²SCAN+rVV10 points that relax a cluster, with the search for lower states (first steps chosen on PET-OMat-S v1.0.0, corrected to them), in the DFT code, 2 runs (100 atoms): 58 to 71 s each on one H100.", "r²SCAN+rVV10 points that relax a cluster, with the search for lower states, in the DFT code, 2 runs (100 atoms): 32 to 68 s each on one H100.", "PBEsol points that relax a cluster, with the search for lower states, in the DFT code, 2 runs (100 atoms): 28 to 29 s each on one H100.", "rev-vdW-DF2 points that relax a cluster, with the search for lower states, in the DFT code, 2 runs (100 atoms): 24 to 33 s each on one H100.", "HSE06+D3(BJ) single point of a cluster on its slab, with the search for lower states, in the DFT code, 2 runs (100 atoms): 119 to 169 s each on one H100.", "r²SCAN+rVV10 single points of a cluster lifted off its slab, with the search for lower states, in the DFT code, 2 runs (4 atoms): 17 to 24 s each on one H100."]}